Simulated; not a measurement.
{"formula": "La4Zn5Ge6", "space_group": "Cmc2_1", "property": "plasma frequency and Fermi velocity", "method": {"name": "r²SCAN", "program": "The DFT code and BoltzTraP2 26.3.1", "known_error": "In our tests on 28 metals, its plasma frequencies missed the measured ones by 13% in the median and were mostly too high, most of all in the magnets Fe and FeSn, at 1.7 and 2.6 times the measured."}, "notes": ["BoltzTraP2 interpolated the bands from 8301 irreducible k-points. The sums over the Fermi surface are at 300 K, without spin–orbit coupling. The plasma frequency is Drude's, unscreened. All electrons are taken to have one mean free path λ, which isn't calculated. Correlations that make electrons heavier are left out."], "caution": "Some of these results are doubtful; see the notes after them.", "values": {"plasma_frequency_eV": 1.13, "rms_fermi_velocity_1e5_m_per_s": 3.47, "resistivity_times_mean_free_path_1e-16_ohm_m2": 144, "lowest_plasma_frequency_eV": 0.84, "highest_plasma_frequency_eV": 1.47, "resistivity_times_mean_free_path_along_best_axis_1e-16_ohm_m2": 92.8, "resistivity_times_mean_free_path_along_worst_axis_1e-16_ohm_m2": 232}, "structure": {"cell": {"a": 4.369, "b": 19.172, "c": 15.992}, "sites": [["La", "4a", 0, 0.0191, 0], ["La", "4a", 0, 0.0312, 0.2591], ["La", "4a", 0, 0.1714, 0.8021], ["La", "4a", 0, 0.1779, 0.4474], ["Zn", "4a", 0, 0.1514, 0.1267], ["Zn", "4a", 0, 0.296, 0.1262], ["Zn", "4a", 0, 0.3465, 0.7695], ["Zn", "4a", 0, 0.3519, 0.4812], ["Zn", "4a", 0, 0.4319, 0.1772], ["Ge", "4a", 0, 0.115, 0.6201], ["Ge", "4a", 0, 0.2164, 0.9915], ["Ge", "4a", 0, 0.2211, 0.2604], ["Ge", "4a", 0, 0.4292, 0.6284], ["Ge", "4a", 0, 0.4329, 0.8977], ["Ge", "4a", 0, 0.4404, 0.3539]], "relaxed_in": "r²SCAN", "starting_structure": "a guess, made by putting other elements into another crystal's structure, and relaxing or resizing it with learned potentials"}, "ground_state": {"method": "r²SCAN", "program": "dft", "energy_above_hull_meV_per_atom": 9, "magnetic_order": "none"}, "notes_on_the_results": {"notes": ["The plasma frequency is 1.47 eV along a, 0.98 along c and 0.84 along b, with a root mean square of 1.13. On their own k-mesh, these sums have 0.091 states per eV and atom at the Fermi level.", "The resistivity times λ is 92.8 × 10⁻¹⁶ Ω m² along a, 175 along c and 232 along b, with a harmonic mean of 144.", "In this method it has few carriers, whose number rests on a slight overlap of the bands, so these figures are only rough."]}, "run_times": {"this_property": ["r²SCAN single point with band energies, 23 runs (30 atoms, 80 k-points): from 54 s (bands at 88 k-points) to 16 min (bands at 1,038 k-points) on 16 vCPUs, summing to 3.6 h.", "BoltzTraP2, band interpolation and Boltzmann transport, 6 runs (30 atoms, 9 bands): from 2 s (34 irreducible k-points) to 56 s (3,031 irreducible k-points) on 4 vCPUs, summing to 72 s.", "BoltzTraP2, band interpolation and Boltzmann transport (30 atoms, 9 bands, 8,301 irreducible k-points): 3.6 min on 32 vCPUs (AMD EPYC).", "Together these used 59 vCPU-hours."]}}